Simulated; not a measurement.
{"material": "amorphous Ta₄₀Si₃₆Sc₂₄ oxide", "family": "silicate, aluminate and oxynitride glasses", "design": {"Al": 0, "Mg": 0, "Sr": 0, "La": 0, "Y": 0, "Sc": 24, "Ta": 40, "Ti": 0, "nitrogen": 0}, "nominal_atomic_percent": {"Ta": 12.99, "Si": 11.69, "Sc": 7.79, "O": 67.53}, "method": "One small cell of this glass, which a learned potential quenched from the melt. r²SCAN in the DFT code relaxed the atoms without spin, in a cell whose volume the potential had set, and HSE06 was run on the result. A gap lies between a cell's highest filled and lowest empty levels at Γ, so tail and defect states count. The formation energy is from the elements' crystals and O₂ and N₂ molecules, with no correction. The quench is many orders of magnitude faster than any real melt's, and the glass has no hydrogen or pores, so a deposited film may be denser or lighter. This composition may crystallise or unmix when it is really melted.", "check_against_measurements": "None of these values has been checked against measurements.", "atoms_in_the_cell": {"O": 52, "Sc": 6, "Si": 9, "Ta": 10}, "shows_crystalline_order": false, "formation_energy_ev_per_atom": -3.107, "r2scan_gap_ev": 3.914, "hse06_gap_ev": 5.001, "relaxation": {"converged": true, "steps": 8, "energy_change_ev": -0.179, "largest_force_left_ev_per_angstrom": 0.035}, "structure_from_the_learned_potential": {"cubic_cell_side_angstrom": 10.334, "positions_angstrom": {"O": [[6.232, 9.876, 4.621], [9.223, 10.216, 4.953], [5.977, 5.142, 9.759], [6.338, 2.49, 1.459], [5.73, 8.536, 8.079], [5.111, 7.36, 1.847], [0.313, 8.801, 7.003], [9.908, 3.547, 2.849], [4.02, 9.308, 2.966], [0.963, 6.836, 8.74], [1.186, 0.258, 3.307], [7.548, 0.173, 7.07], [7.205, 7.168, 0.331], [3.919, 1.444, 1.893], [3.059, 7.299, 9.991], [2.736, 9.631, 5.195], [6.484, 2.25, 5.935], [1.307, 4.681, 1.198], [6.792, 6.857, 4.087], [4.508, 7.733, 4.851], [9.858, 7.445, 1.026], [1.905, 9.867, 0.828], [7.725, 9.759, 9.794], [10.242, 3.668, 6.278], [9.648, 10.159, 1.384], [9.625, 1.963, 8.103], [8.712, 2.991, 0.435], [4.1, 2.308, 4.813], [5.437, 4.679, 4.74], [8.752, 7.565, 8.477], [8.081, 4.87, 5.279], [1.803, 2.896, 8.007], [6.356, 6.319, 6.664], [2.335, 7.51, 2.148], [4.304, 3.258, 7.22], [3.014, 5.185, 8.431], [4.737, 0.607, 6.999], [7.373, 4.905, 2.185], [4.582, 4.712, 2.111], [4.908, 10.289, 10.156], [9.966, 6.271, 6.529], [0.974, 1.952, 1.332], [2.26, 3.2, 3.224], [2.898, 5.816, 4.18], [8.332, 4.694, 7.937], [1.007, 1.21, 6.164], [3.792, 2.99, 9.774], [7.339, 8.926, 2.357], [6.368, 1.821, 9.112], [0.932, 8.024, 4.509], [3.061, 7.638, 7.274], [7.85, 1.864, 3.617]], "Sc": [[8.148, 2.9, 8.919], [3.586, 8.875, 0.916], [1.254, 6.563, 0.687], [7.027, 6.548, 8.502], [4.346, 8.885, 6.53], [3.117, 0.877, 3.626]], "Si": [[10.124, 7.409, 7.685], [0.819, 0.363, 1.676], [3.207, 3.587, 8.368], [1.023, 3.386, 2.106], [2.632, 6.751, 8.513], [4.893, 2.092, 6.272], [9.151, 4.858, 6.511], [6.652, 5.674, 5.235], [0.501, 2.409, 7.159]], "Ta": [[6.415, 10.238, 8.548], [0.684, 9.778, 5.41], [4.948, 1.824, 0.406], [3.856, 4.269, 3.751], [6.052, 5.779, 1.141], [7.534, 0.771, 5.167], [8.129, 3.158, 2.182], [2.698, 7.776, 3.947], [5.833, 8.345, 3.421], [8.484, 8.681, 0.868]]}}, "structure_relaxed_by_dft": {"cubic_cell_side_angstrom": 10.334, "positions_angstrom": {"O": [[6.171, 9.925, 4.617], [9.208, 10.217, 4.94], [5.906, 5.209, 9.758], [6.343, 2.493, 1.401], [5.712, 8.542, 8.112], [5.131, 7.406, 1.853], [0.287, 8.757, 6.959], [9.882, 3.503, 2.837], [3.996, 9.303, 2.966], [0.964, 6.828, 8.732], [1.213, 0.264, 3.32], [7.54, 0.159, 7.044], [7.232, 7.17, 0.372], [3.936, 1.431, 1.927], [3.052, 7.275, 10.008], [2.74, 9.631, 5.192], [6.5, 2.232, 5.94], [1.29, 4.706, 1.247], [6.788, 6.879, 4.079], [4.527, 7.77, 4.855], [9.85, 7.483, 0.993], [1.92, 9.892, 0.826], [7.768, 9.746, 9.78], [10.186, 3.596, 6.235], [9.667, 10.184, 1.419], [9.656, 1.951, 8.144], [8.735, 2.925, 0.444], [4.094, 2.293, 4.862], [5.434, 4.702, 4.741], [8.747, 7.522, 8.445], [8.062, 4.871, 5.261], [1.815, 2.931, 7.94], [6.364, 6.337, 6.656], [2.33, 7.539, 2.15], [4.364, 3.251, 7.255], [3.038, 5.187, 8.421], [4.768, 0.586, 7.024], [7.402, 4.898, 2.115], [4.571, 4.759, 2.136], [4.922, 10.277, 10.179], [9.987, 6.2, 6.529], [1.002, 1.971, 1.333], [2.256, 3.212, 3.257], [2.907, 5.844, 4.193], [8.31, 4.645, 7.913], [0.989, 1.164, 6.188], [3.757, 2.951, 9.772], [7.346, 8.97, 2.384], [6.366, 1.801, 9.115], [0.941, 8.034, 4.476], [3.057, 7.652, 7.303], [7.804, 1.824, 3.573]], "Sc": [[8.143, 2.863, 8.909], [3.57, 8.888, 0.885], [1.241, 6.58, 0.734], [6.999, 6.575, 8.482], [4.348, 8.886, 6.555], [3.147, 0.884, 3.664]], "Si": [[10.12, 7.356, 7.664], [0.844, 0.39, 1.692], [3.227, 3.584, 8.364], [1.027, 3.388, 2.137], [2.629, 6.747, 8.528], [4.914, 2.072, 6.299], [9.136, 4.812, 6.492], [6.643, 5.686, 5.232], [0.499, 2.395, 7.154]], "Ta": [[6.453, 10.242, 8.537], [0.658, 9.764, 5.398], [4.928, 1.801, 0.412], [3.844, 4.306, 3.757], [6.077, 5.821, 1.121], [7.511, 0.775, 5.127], [8.121, 3.139, 2.148], [2.715, 7.818, 3.944], [5.821, 8.36, 3.412], [8.497, 8.733, 0.9]]}}, "run_times": ["a learned potential's quench at 7 K/ps in LAMMPS, 4 melts to a run, 4 runs (397 to 403 atoms): 3,892 to 3,955 s each on 4 vCPUs (AMD EPYC).", "a learned potential's quench of 6 small cells in LAMMPS (77 atoms): 203 s on 4 vCPUs (AMD EPYC).", "r²SCAN relaxation, 6 runs (77 atoms): 33 to 168 s each on 16 vCPUs (AMD EPYC, Intel Xeon).", "r²SCAN single point, 6 runs (77 atoms): 6 to 21 s each on 16 vCPUs (AMD EPYC, Intel Xeon).", "HSE06 single point, 6 runs (77 atoms): 34 to 95 s each on 16 vCPUs (AMD EPYC, Intel Xeon)."]}